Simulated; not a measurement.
{"property": "nucleation of a metal on a surface: a small cluster, flat against heaped", "metal": "Bi", "atoms": 2, "substrate": "bare GaN(10-10)", "series": ["Bi clusters on bare GaN(10-10), by the number of atoms", "Clusters of 2 atoms on bare GaN(10-10), by the metal", "Clusters of 2 Bi atoms, by the substrate"], "slab": "The slab was cut from the bulk crystal, with 4 bilayers and a bare, relaxed back. The lowest 2 are held. Its cell has 96 atoms.", "method": "Plane-wave PAW DFT, with a dipole correction, a 2×2 k-mesh and 0.03 eV of Gaussian smearing, from which the energies are extrapolated to none. r²SCAN+rVV10 (cutoff 510 eV) chose the structures. PBEsol (510 eV) and rev-vdW-DF2 (510 eV) relaxed those again wherever they give a value, with no wider search. All are on r²SCAN+rVV10's lattice. HSE06+D3(BJ) (510 eV) gives single points on r²SCAN+rVV10's structures. In the DFT code each final energy had a search for lower electronic states with collinear spins, which doesn't try every magnetic order. There is no spin–orbit, zero-point or thermal term, and no vibrations were calculated. The free atom is in each method's lowest state, which needn't be the real atom's.", "search": "The learned potentials PET-MAD-S v1.6.0 and PET-OMat-S v1.0.0 (with D3) and a third one relaxed 350 random, grown and altered starts, and any that split or came within 4.3 Å of its periodic image was dropped. r²SCAN+rVV10 at 450 eV on a 1×1 k-mesh shifted off Γ began to relax 9 of their low structures, and went on with 3, of which 3 had the full settings. A potential also chose some of the relaxations' steps, but every structure here ends on DFT's own forces (at most 0.06 eV/Å, or 0.08 in the other relaxed methods).", "definitions": "A cluster is heaped if an atom sits on top of others, or stands over 1.2 Å above one and clearly further from the slab, so an upright one counts. Any other is called flat, and can be tilted, puckered or even three-dimensional. Either may be a saddle. One under which a bond of the slab has parted counts apart, as reacted. Reactions, alloying and defects weren't searched for. But for their difference, the energies are of the lower of flat and heaped, and a positive binding is a gain.", "known_errors": "This method missed our own marks against measurements. In r²SCAN+rVV10, dimers' binding on metals had a median error of 47% (0.09 eV; always guessing the measured median gives 34%), too strong in 6 of 14, with the right sign in 10 of 11 changes over 0.1 eV. Lone atoms' binding, nearly all on metals, had a median error of 26% (0.53 eV; always guessing the measured median gives 15%), too strong in 21 of 26, with the right sign in 48 of 62 changes over 0.1 eV. Whether the flat cluster of six is the lower gave the observed wetting in 50 of 59 pairs, and wrongly said 'wets' in 9 and 'does not wet' in 0, while guessing that metals alone are wetted gets 50. No nitride, silica or passivated face was among these. A search of twice the effort from another seed, on 25 random pairs of this sort, ended over 0.1 eV lower for 8 of 129 structures and as much higher for 1 (by at most 1.2 eV, or 11% of that one's binding against free atoms). It found 6 forms that the first hadn't, and missed 3. With a denser mesh (and a metal one layer thicker) or a wider sheet, the binding per atom of 12 clusters of four against free atoms moved by at most 0.09 eV (2%). Heaped less flat moved by at most 0.11 eV (10% of its mean size), but for one case whose new search missed the lowest heap, by 2.0 eV.", "energies_eV": {"heaped less flat, for the whole cluster (positive if flat is lower)": {"r²SCAN+rVV10": 2.65, "rev-vdW-DF2": 2.47, "HSE06+D3(BJ)": 2.93}, "binding per atom, against lone adatoms": {"r²SCAN+rVV10": 0.66, "PBEsol": 0.8, "rev-vdW-DF2": 0.73, "HSE06+D3(BJ)": 0.72}, "binding of the last atom, against a lone adatom": {"r²SCAN+rVV10": 1.31, "PBEsol": 1.61, "rev-vdW-DF2": 1.46, "HSE06+D3(BJ)": 1.44}, "binding per atom, against free atoms": {"r²SCAN+rVV10": 2.76, "PBEsol": 3.01, "rev-vdW-DF2": 3.0, "HSE06+D3(BJ)": 3.02}}, "agreement_on_the_sign": {"heaped less flat, for the whole cluster (positive if flat is lower)": "all 3 methods agree", "binding per atom, against lone adatoms": "all 4 methods agree"}, "changes_of_form": ["In PBEsol the heaped cluster became flat."], "structures_in_r²SCAN+rVV10": {"surface_cell_ang": [[10.85, 0.0], [-4.94, 9.09]], "flat": {"shape": "a line", "raised_atoms": 0, "distances_between_neighbours_ang": [3.08], "each_atom's_nearest_in_the_slab_ang": ["N 2.30", "N 2.30"], "heights_over_the_clean_slab's_highest_atom_but_H_ang": [2.0, 2.0], "largest_move_of_a_slab_atom_but_H_ang": 0.39, "bader_charge_e": 0.57, "atoms'_Hirshfeld_moments_muB": [0.0, 0.0], "moment_of_the_cell_muB": 0.0, "highest_filled_and_lowest_empty_level_on_the_mesh_from_the_vacuum_eV": [-4.67, -3.5], "binding_within_the_cluster_lifted_off_and_frozen_eV": 1.77, "binding_of_that_frozen_cluster_to_the_slab_eV": 3.74, "distance_to_its_periodic_image_ang": 8.3, "atoms_from_its_middle_ang": ["Bi -1.35 -0.73 0.00", "Bi 1.35 0.73 0.00"], "nearest_slab_atoms_ang": ["N 1.93 -0.26 -1.99", "N -0.83 -1.76 -1.99", "Ga 0.39 2.58 -1.88", "Ga -2.37 1.08 -1.88", "Ga 0.22 -0.41 -2.94", "Ga -2.59 -1.99 -2.87", "Ga 3.09 1.09 -2.87"]}, "heaped": {"shape": "a line", "raised_atoms": 1, "distances_between_neighbours_ang": [2.67], "each_atom's_nearest_in_the_slab_ang": ["N 5.55", "Ga 3.25"], "heights_over_the_clean_slab's_highest_atom_but_H_ang": [5.04, 2.38], "largest_move_of_a_slab_atom_but_H_ang": 0.08, "bader_charge_e": 0.09, "atoms'_Hirshfeld_moments_muB": [-0.8, 0.6], "moment_of_the_cell_muB": 0.0, "highest_filled_and_lowest_empty_level_on_the_mesh_from_the_vacuum_eV": [-5.2, -3.82], "binding_within_the_cluster_lifted_off_and_frozen_eV": 2.24, "binding_of_that_frozen_cluster_to_the_slab_eV": 0.62, "distance_to_its_periodic_image_ang": 10.3, "atoms_from_its_middle_ang": ["Bi 0.01 -0.13 1.33", "Bi -0.01 0.13 -1.33"], "nearest_slab_atoms_ang": ["Ga -1.97 0.51 -3.89", "Ga 0.79 2.01 -3.90", "N -0.22 0.57 -4.66", "N -0.38 -2.43 -3.70", "N 2.38 -0.93 -3.71", "Ga 0.71 -1.14 -4.56"]}}, "states_in_HSE06+D3(BJ)": {"flat": {"moment_of_the_cell_muB": 0.0, "highest_filled_and_lowest_empty_level_on_the_mesh_from_the_vacuum_eV": [-4.93, -3.1]}, "heaped": {"moment_of_the_cell_muB": 0.0, "highest_filled_and_lowest_empty_level_on_the_mesh_from_the_vacuum_eV": [-5.41, -3.63]}, "clean slab": {"band_edges_from_the_vacuum_on_a_2x2_mesh_through_Gamma_eV": [-6.27, -3.46]}, "D3's_part_of_heaped_less_flat_which_can_jump_with_coordination_eV": 0.47}, "lone_adatom": {"binding_against_the_free_atom_eV": {"r²SCAN+rVV10": 2.1, "PBEsol": 2.21, "rev-vdW-DF2": 2.27, "HSE06+D3(BJ)": 2.3}, "in_r²SCAN+rVV10": {"each_atom's_nearest_in_the_slab_ang": ["N 2.29"], "heights_over_the_clean_slab's_highest_atom_but_H_ang": [2.0], "largest_move_of_a_slab_atom_but_H_ang": 0.41, "bader_charge_e": 0.33, "atoms'_Hirshfeld_moments_muB": [0.8], "moment_of_the_cell_muB": 1.0, "highest_filled_and_lowest_empty_level_on_the_mesh_from_the_vacuum_eV": [-4.99, -3.6]}}, "free_atom's_unpaired_electrons": {"r²SCAN+rVV10": 3.0, "PBEsol": 3.0, "rev-vdW-DF2": 3.0, "HSE06+D3(BJ)": 3.0}, "clean_slab_in_r²SCAN+rVV10": {"band_edges_from_the_vacuum_on_a_2x2_mesh_through_Gamma_eV": [-5.87, -3.91]}, "run_times": ["relaxations with a learned potential, and not DFT, 5 runs (97 to 98 atoms): 1 to 10 s each on one shared H100.", "search for a cluster's structures on the learned potential PET-MAD-S v1.6.0, 2 runs (97 to 98 atoms): 147 to 331 s each on 8 vCPUs (AMD EPYC, Intel Xeon).", "search for a cluster's structures on the learned potential PET-OMat-S v1.0.0, 2 runs (97 to 98 atoms): 107 to 230 s each on 8 vCPUs (Intel Xeon).", "r²SCAN+rVV10 points of a first look at a cluster, in the DFT code, 9 runs (97 to 98 atoms): 10 to 23 s each on one H100.", "r²SCAN+rVV10 points of a first look at a cluster (first steps chosen on PET-OMat-S v1.0.0, corrected to them), in the DFT code, 3 runs (97 to 98 atoms): 16 to 36 s each on one H100.", "r²SCAN+rVV10 points of a first look at a cluster (first steps chosen on PET-MAD-S v1.6.0, corrected to them), in the DFT code, 5 runs (97 to 98 atoms): 19 to 22 s each on one H100.", "r²SCAN+rVV10 points that relax a cluster, in the DFT code, 2 runs (98 atoms): 10 to 12 s each on one H100.", "r²SCAN+rVV10 points that relax a cluster, with the search for lower states, in the DFT code, 3 runs (97 to 98 atoms): 14 to 26 s each on one H100.", "r²SCAN+rVV10 points that relax a cluster, with the search for lower states (first steps chosen on PET-MAD-S v1.6.0, corrected to them), in the DFT code (98 atoms): 49 s on one H100.", "PBEsol points that relax a cluster, with the search for lower states, in the DFT code, 4 runs (97 to 98 atoms): 15 to 48 s each on one H100.", "rev-vdW-DF2 points that relax a cluster, with the search for lower states, in the DFT code, 3 runs (97 to 98 atoms): 16 to 17 s each on one H100.", "HSE06+D3(BJ) single point of a cluster on its slab, with the search for lower states, in the DFT code, 3 runs (97 to 98 atoms): 37 to 65 s each on one H100.", "r²SCAN+rVV10 single points of a cluster lifted off its slab, with the search for lower states, in the DFT code, 2 runs (2 atoms): 10 to 12 s each on one H100.", "r²SCAN+rVV10 relaxation of a clean slab (96 atoms): 117 s on 16 vCPUs (AMD EPYC).", "test of whether clusters break a slab's bonds, on the learned potential PET-MAD-S v1.6.0 (100 atoms): 160 s on 4 vCPUs (AMD EPYC).", "test of whether clusters break a slab's bonds, on the learned potential PET-OMat-S v1.0.0 (100 atoms): 138 s on 4 vCPUs (AMD EPYC).", "drawing of a cluster's random starts, 8 runs (97 to 100 atoms): 3 to 4 s each on 4 vCPUs (AMD EPYC, Intel Xeon).", "r²SCAN+rVV10 points that relax a cluster (first steps chosen on PET-MAD-S v1.6.0, corrected to them), in the DFT code (97 atoms): 18 s on one H100.", "PBEsol relaxation of a clean slab, 2 runs (96 atoms): 19 to 77 s each on 16 vCPUs (AMD EPYC).", "rev-vdW-DF2 relaxation of a clean slab, 2 runs (96 atoms): 31 to 127 s each on 16 vCPUs (AMD EPYC).", "r²SCAN+rVV10 single point of a clean slab, with the search for lower states, in the DFT code (96 atoms): 79 s on 16 vCPUs (AMD EPYC).", "r²SCAN+rVV10 states of a free atom in the DFT code (1 atoms): 66 s on 8 vCPUs (AMD EPYC).", "r²SCAN+rVV10 single point of a clean slab, for its band edges, in the DFT code (96 atoms): 9 s on one H200.", "PBEsol single point of a clean slab, with the search for lower states, in the DFT code (96 atoms): 59 s on 16 vCPUs (AMD EPYC).", "PBEsol states of a free atom in the DFT code (1 atoms): 16 s on 8 vCPUs (AMD EPYC).", "rev-vdW-DF2 single point of a clean slab, with the search for lower states, in the DFT code (96 atoms): 70 s on 16 vCPUs (AMD EPYC).", "rev-vdW-DF2 states of a free atom in the DFT code (1 atoms): 38 s on 8 vCPUs (AMD EPYC).", "HSE06+D3(BJ) single point of a clean slab, with the search for lower states, in the DFT code (96 atoms): 40 s on one H100.", "HSE06+D3(BJ) states of a free atom in the DFT code (1 atoms): 33 s on 8 vCPUs (AMD EPYC).", "HSE06+D3(BJ) single point of a clean slab, for its band edges, in the DFT code (96 atoms): 11 s on one H100."]}